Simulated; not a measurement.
{"series": "Adsorption of WCl5 on monoclinic ZrO₂(-111)", "what_changes": "how the surface is ended", "about": "These values are gathered from the members' own records, and the series may have further members that aren't given here. A pair of members is compared in the methods that have both. The methods disagree on it if two put it in opposite orders, each by more than any stated margin, and it's otherwise too close to tell if one is within that margin. Signs are counted likewise. A percentage is null where the mean size is within the margin. Agreement between methods doesn't show that they're right.", "quantities": [{"quantity": "adsorption energy, in eV", "methods_and_checks": ["Plane-wave PAW DFT, with one adsorbate in a periodic slab's cell. A learned potential proposed the poses, r²SCAN+rVV10 relaxed the best, and the other functionals took its lowest structure, which they relaxed again on metals and left as it was elsewhere, so another form may be lower in them. Each value is for the lowest structure found in which the adsorbate stays whole, counted from the clean slab and the free adsorbate, and is negative for binding. A member that reacted in every start, or in effect in its lowest structure, is missing. Reactions weren't searched for and no barrier was calculated, so a member with no remark on a lower product may be only metastable too. Members can also differ in their cell, as each one's coverage shows, and unlike surfaces in their slab's thickness and in how fully they're ended."], "members": [{"member": "bare monoclinic ZrO₂(-111)", "note": "0.8 per nm²; W bonded to the surface's O at 1.81 Å; the search also met a lower product of a reaction, at -3.97 eV in r²SCAN+rVV10; its class is unchecked against measurements", "r²SCAN+rVV10": -3.68, "rev-vdW-DF2": -3.15, "RPBE-D3": -2.91, "HSE06-D3": -3.99, "ωB97M-V": -3.96}, {"member": "fluorinated monoclinic ZrO₂(-111), with 18.0 F per nm²", "note": "0.8 per nm²; Cl bonded to the surface's Zr at 2.53 Å, with 2 Zr–O and 2 Zr–F bonds of the slab opened; counted from a metastable form of the clean slab; its class is unchecked against measurements", "r²SCAN+rVV10": -1.11, "rev-vdW-DF2": -0.89, "RPBE-D3": -0.9, "HSE06-D3": -1.25, "ωB97M-V": -1.19}, {"member": "hydroxylated monoclinic ZrO₂(-111), with 4.5 bridging OH per nm²", "note": "0.8 per nm²; W bonded to the surface's O at 1.78 Å, hydrogen-bonded, with 1 O–H bond of the slab opened; its class is unchecked against measurements", "r²SCAN+rVV10": -3.38, "rev-vdW-DF2": -2.88, "RPBE-D3": -2.84, "HSE06-D3": -3.8, "ωB97M-V": -3.66}], "agreement": {"margin": 0.05, "all methods": {"on_each_member's_sign": {"agree": 3, "disagree": 0}, "on_each_pair's_order": {"agree": 3, "disagree": 0}}, "rev-vdW-DF2 against r²SCAN+rVV10": {"on_each_member's_sign": {"agree": 3, "disagree": 0}, "on_each_pair's_order": {"agree": 3, "disagree": 0}, "mean_difference": 0.417, "mean_absolute_difference_as_percent_of_the_mean_size": 15.3, "mean_absolute_difference_in_changes_between_members_as_percent_of_their_mean_size": 12.1}, "RPBE-D3 against r²SCAN+rVV10": {"on_each_member's_sign": {"agree": 3, "disagree": 0}, "on_each_pair's_order": {"agree": 3, "disagree": 0}, "mean_difference": 0.507, "mean_absolute_difference_as_percent_of_the_mean_size": 18.6, "mean_absolute_difference_in_changes_between_members_as_percent_of_their_mean_size": 21.8}, "HSE06-D3 against r²SCAN+rVV10": {"on_each_member's_sign": {"agree": 3, "disagree": 0}, "on_each_pair's_order": {"agree": 3, "disagree": 0}, "mean_difference": -0.29, "mean_absolute_difference_as_percent_of_the_mean_size": 10.6, "mean_absolute_difference_in_changes_between_members_as_percent_of_their_mean_size": 10.9}, "ωB97M-V against r²SCAN+rVV10": {"on_each_member's_sign": {"agree": 3, "disagree": 0}, "on_each_pair's_order": {"agree": 3, "disagree": 0}, "mean_difference": -0.213, "mean_absolute_difference_as_percent_of_the_mean_size": 7.8, "mean_absolute_difference_in_changes_between_members_as_percent_of_their_mean_size": 7.8}}}]}